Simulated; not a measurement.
{"formula": "CsZrPS5", "space_group": "P-1", "property": "effective masses", "method": {"name": "r²SCAN+rVV10 without spin–orbit coupling or phonons, as the bare bands' conductivity masses, averaged over each edge's carriers at 300 K", "program": "The DFT code and BoltzTraP2 26.3.1", "known_error": "We have no test on bands as narrow as its holes', whose masses depend strongly on the functional, and whose real carriers often hop as small polarons, while in our tests the electrons' masses of 12 semiconductors were 8% off HSE06's."}, "notes": ["A carrier's mass is the harmonic mean over directions.", "The distance to the next band is the least at one k-point, among the states within 0.1 eV of the edge.", "Coordinates of k are in the reciprocal axes of the conventional cell.", "The remaining notes are on the crystal's structure and ground state.", "The gap in r²SCAN+rVV10 is typically 20 to 30% too narrow, by our tests."], "caution": "The crystal's structure or ground state is in some doubt; see the notes after the results.", "values": {"electron_mass_mₑ": 2.0, "electron_masses_by_direction_mₑ": {"at 2° from b": 0.72, "at 14° from c": 15, "at 6° from the normal to the bc plane": 39}, "electron_density_of_states_mass_mₑ": 4.1, "effective_density_of_conduction_states_at_300_K_per_cm3": 2.1e+20, "conduction_bottom_at": "zone-boundary point k = (0, 0, 0.5)", "distance_to_the_next_conduction_band_eV": 0.43, "hole_mass_mₑ": 3.2, "hole_masses_by_direction_mₑ": {"at 23° from [011]": 2.4, "at 5° from [11−1]": 3.0, "at 26° from [101]": 5.8}, "hole_density_of_states_mass_mₑ": 4.2, "effective_density_of_valence_states_at_300_K_per_cm3": 2.2e+20, "valence_top_at": "zone-boundary point k = (0, 0.5, −0.5)", "distance_to_the_next_valence_band_eV": 0.04}, "structure": {"cell": {"a": 6.633, "b": 7.526, "c": 9.255, "alpha": 104.8, "beta": 97.99, "gamma": 91.69}, "sites": [["Cs", "2i", 0.2369, 0.1729, 0.4858], ["Zr", "2i", -0.002, 0.2271, 0.0012], ["P", "2i", 0.2187, 0.5916, 0.2707], ["S", "2i", 0.0919, 0.446, 0.8227], ["S", "2i", 0.1667, 0.9647, 0.8658], ["S", "2i", 0.2587, 0.6662, 0.4939], ["S", "2i", 0.3388, 0.7857, 0.1784], ["S", "2i", 0.3361, 0.3458, 0.1766]], "relaxed_in": "r²SCAN+rVV10", "starting_structure": "a guess, made by putting other elements into another crystal's structure, and relaxing or resizing it with learned potentials"}, "ground_state": {"method": "r²SCAN+rVV10", "program": "dft", "energy_above_hull_meV_per_atom": 0, "magnetic_order": "none"}, "notes_on_the_results": {"notes": ["The remaining notes are on the crystal's structure and ground state.", "The crystal's relaxation moved far from the starting structure."]}, "run_times": {"this_property": ["r²SCAN+rVV10 single point with band energies, 5 runs (16 atoms, 24 k-points): from 11 s (bands at 74 k-points) to 18 s (bands at 269 k-points) on 16 vCPUs, summing to 73 s.", "BoltzTraP2, band interpolation and Boltzmann transport (16 atoms, 7 bands, 601 irreducible k-points): 6 s on 4 vCPUs (AMD EPYC).", "Together these used 20 vCPU-minutes."]}}